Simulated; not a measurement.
{"reaction": "CH3CH2OH + Si(OH)(OSiH3)3 → H2O + Si(OSiH3)3(OCH2CH3)", "site": "Si(OH)(OSiH3)3 stands for a lone silanol. The surface is silica.", "what": "Exchange. It breaks H–O and Si–O, and makes H–O and Si–O.", "about": "In area-selective deposition, unwanted growth often starts at a few sites or flaws of the surface that should stay bare. This is one first reaction at such a site, of a precursor, a fragment of one, an inhibitor, a co-reactant or a by-product. The second reactant is a small molecule that stands for one site of a surface, and its other groups only cap the bonds that would go on into the solid. It's free in the gas, so it lacks the solid's stiffness, crowding and neighbouring sites, and a cap that bends round and binds can set a value or a trend. Each molecule is taken as a monomer, though some dimerise, as many of Al's do. The entropies and rates are those of two free molecules, so they don't give a chance of sticking to a surface. The reaction was listed by rule, so the same pair may react faster in another way, and its molecules may never have been made. A complex may be held by a cap, and needn't be the lowest. Formulas show which atoms were joined at the start, and no multiple bonds.", "method": {"program": "PySCF 2.15.1, in Gaussian basis sets with density fitting. Elements beyond Kr have scalar-relativistic core potentials, and lighter ones no relativity.", "search": "The learned potential OrbMol-v2 searched each molecule's shapes, conformers and spins. It sought the path from random guesses with the bonds half made, and by drawing the free molecules together, and followed each saddle down on both sides. Isomers of one complex are taken to interconvert freely.", "structures": "The lowest few forms of each molecule and the lowest path's saddles were relaxed in ωB97X-D3(BJ), in def2-TZVP with def2-SVP on C and H. So were that path's intermediates, and the reactants' complex and the deepest one where the potential binds them by over 34 kJ/mol, in one whole spin. That functional also gave the harmonic vibrations (by finite differences), the dipoles, the Mayer bond orders and the Hirshfeld charges, whose free atoms are spherical, spin-restricted Hartree–Fock ones.", "energies": "Single points on those structures in def2-TZVPD, with no counterpoise correction. ωB97M-V is the main method, and each molecule has the spin that is lowest in it. Open shells are unrestricted, and so is a singlet saddle, pair's complex or molecule with a partly filled d shell, where ωB97X-D3(BJ) finds that lower. Those states were tested for stability only in that functional, from which the others start. The d⁰ molecules of Cr, Ru and Os were tested too, unless a doubt says otherwise, but are taken as open shells only where all four functionals prefer that by 8 kJ/mol or more, since exact exchange favours it. Other singlet molecules are restricted and untested. r²SCAN has no exact exchange, and usually puts barriers too low. Spin–orbit coupling is left out, but for the levels of free O, OH and halogen atoms, which are from separate first-order PBE0 runs in our DFT code.", "thermal_terms": "Ideal gases at 1 bar, of rigid rotors with unscaled harmonic vibrations, each in one conformer. The entropy of modes under about 100 cm⁻¹ is damped by Grimme's formula. All the methods share these terms.", "rates": "Transition-state theory from the free reactants over each saddle, with Eckart's tunnelling. That is in series with their meeting, as hard spheres 5 Å across, and with the products' parting, by detailed balance with such a meeting (or for a single product, with its falling apart at kT/h). They're forward rates, in the limit of high pressure, with any complex in a steady state. An error of 10 kJ/mol changes one eightfold at 300 °C. The shared entropies' error can be tenfold too, and isn't in the spread."}, "known_errors": ["Against measurements on small molecules, ωB97M-V missed three of our five marks. Its reaction enthalpies are off by 7 kJ/mol on average (8%) in 27 cases with no transition metal, which passed, and by 20 (24%) in 14 with one, which missed. Its 16 rates of abstraction are off threefold on average, which passed. Its 12 other rates are off twentyfold, and their changes between like cases by 106%, which missed. The worst are its only two of transition metals: Ti(NMe2)4 with NH3 is ten million times too slow, for no known reason, and Fe(CO)4 with H2, which changes spin, 20,000 times too fast. Its 20 activation energies are off by 7 kJ/mol (42%), which missed. In that order CCSD(T), which lacks that Ti case, is off by 6%, 16%, elevenfold, eightfold and 21%. Four more cases have no calculated rate. Nearly all the rates are of silanes and germanes, and none is of Mo, W, Ru, Rh or Ir, nor of an exchange between centres, a silylation, an addition to an oxo or a transfer of O.", "In 47 random cases with a rate, most of them small, a separate search from other random starts gave one over ten times higher in 1 (2%), by 300,000 times, and over ten times lower in 2.", "DFT refines only the potential's lowest saddle for a stage, unless that fails. ", "No site's model was checked against a measurement on a surface. So a small difference between two sites may be chance."], "molecules": {"CH3CH2OH": {"spin": "singlet", "reacting_bonds": ["H–O 0.96 Å, order 0.98"], "dipole_D": 1.66, "symmetry_number": 1}, "Si(OH)(OSiH3)3": {"spin": "singlet", "reacting_bonds": ["Si–O 1.63 Å, order 1.34"], "charges_e": ["Si +0.61"], "dipole_D": 0.85, "symmetry_number": 1}, "H2O": {"spin": "singlet", "reacting_bonds": ["H–O 0.96 Å, order 1.00"], "dipole_D": 2.05, "symmetry_number": 2}, "Si(OSiH3)3(OCH2CH3)": {"spin": "singlet", "reacting_bonds": ["Si–O 1.63 Å, order 1.22"], "charges_e": ["Si +0.60"], "dipole_D": 1.65, "symmetry_number": 1}}, "reaction_enthalpy_at_298_K_kJ_mol": {"ωB97M-V": -7.6, "PW6B95-D3(BJ)": -7.4, "PBE0-D3(BJ)": -6.9, "r²SCAN-D4": -6.0, "range": "1.6 kJ/mol, of values near zero", "signs": "agree"}, "of_which_zero_point_kJ_mol": -3.1, "reaction_entropy_at_298_K_J_mol_K": -36.2, "ωB97M-V_reaction_free_energy_at_1_bar_kJ_mol": {"100 °C": 6.4, "200 °C": 10.7, "300 °C": 15.1, "400 °C": 19.6}, "paths": [{"whole_spin": "singlet", "tries": 224, "path": "The lowest found. A lower one may exist.", "stages": [{"saddle_between": "the reactants' complex and the products' complex, by descents on the potential, whose saddle is like this one", "imaginary_mode_cm-1": "938i", "enthalpy_over_the_free_reactants_at_298_K_kJ_mol": {"ωB97M-V": 67.3, "PW6B95-D3(BJ)": 67.7, "PBE0-D3(BJ)": 65.1, "r²SCAN-D4": 61.8, "range": "5.9 kJ/mol, 9% of their mean size", "signs": "agree"}, "of_which_zero_point_kJ_mol": 2.6, "entropy_at_298_K_J_mol_K": -229.2, "parting": ["H–O 1.13 Å, order 0.54", "Si–O 1.89 Å, order 0.84"], "forming": ["H–O 1.31 Å, order 0.36", "Si–O 1.78 Å, order 0.82"], "charge_on_the_first_reactants_atoms_e": 0.21, "structure_Å": "C 0.00 0.00 0.00; H 0.75 0.06 -0.81; H -0.92 0.52 -0.33; H 0.40 0.53 0.88; C -0.29 -1.44 0.36; H 0.63 -1.98 0.65; H -1.01 -1.53 1.18; O -0.85 -2.17 -0.75; H -1.77 -1.94 -1.36; O -1.91 -2.04 -2.65; H -2.43 -2.78 -3.00; Si -0.11 -2.51 -2.34; O 0.40 -1.25 -3.26; Si -0.42 -0.20 -4.24; H -1.27 0.72 -3.44; H 0.62 0.60 -4.94; H -1.24 -0.91 -5.25; O -0.37 -3.99 -3.00; Si 0.62 -5.30 -2.93; H -0.03 -6.36 -3.75; H 0.77 -5.80 -1.54; H 1.96 -5.01 -3.51; O 1.38 -2.83 -1.62; Si 2.87 -2.27 -2.00; H 3.02 -0.85 -1.60; H 3.86 -3.08 -1.24; H 3.17 -2.39 -3.45"}], "lowest_complexes_found": [{"what": "the reactants' complex", "enthalpy_over_the_free_reactants_at_298_K_kJ_mol": {"ωB97M-V": -35.6, "PW6B95-D3(BJ)": -35.3, "PBE0-D3(BJ)": -36.8, "r²SCAN-D4": -36.9, "range": "1.6 kJ/mol, 4% of their mean size", "signs": "agree"}, "entropy_at_298_K_J_mol_K": -176.3, "parting": ["H–O 0.97 Å, order 0.96", "Si–O 1.62 Å, order 1.34"], "forming": ["H–O 3.14 Å, order 0.00", "Si–O 3.62 Å, order 0.00"], "charge_on_the_first_reactants_atoms_e": 0.12}]}], "rates": {"°C": [100, 200, 300, 400], "log10_rate_constant_cm3_per_molecule_and_s": {"ωB97M-V": [-27.5, -25.3, -23.8, -22.7], "PW6B95-D3(BJ)": [-27.5, -25.3, -23.9, -22.8], "PBE0-D3(BJ)": [-27.1, -25.1, -23.6, -22.6], "r²SCAN-D4": [-26.7, -24.7, -23.3, -22.3], "range": [0.8, 0.6, 0.6, 0.5]}, "ωB97M-V_log10_chance_per_collision": [-18.0, -15.9, -14.5, -13.4], "ωB97M-V_limited_at_300_°C_by": "a saddle", "ωB97M-V_tunnelling_factor_at_the_highest_saddle": [1.8, 1.4, 1.3, 1.2]}, "run_times": ["search over shapes, conformers and spins, with the learned potential OrbMol-v2, 4 runs (3 to 24 atoms): 13 to 124 s each on 4 vCPUs (AMD EPYC, Intel Xeon).", "ωB97X-D3(BJ) relaxations and vibrations, and single points in four functionals, in PySCF, 2 runs (3 to 9 atoms): 18 to 112 s each on 4 vCPUs (AMD EPYC, Intel Xeon).", "ωB97X-D3(BJ) relaxations and vibrations, and single points in four functionals, in PySCF, 2 runs (18 to 24 atoms): 841 to 2,217 s each on 16 vCPUs (AMD EPYC).", "search for a reaction's path, with the learned potential OrbMol-v2, 2 runs (27 atoms): 926 to 1,015 s each on 16 vCPUs (AMD EPYC).", "ωB97X-D3(BJ) saddle search and vibrations, and single points in four functionals, in PySCF (27 atoms): 3,388 s on 16 vCPUs (AMD EPYC).", "ωB97X-D3(BJ) relaxation of a complex, its vibrations, and single points in four functionals, in PySCF (27 atoms): 2,523 s on 16 vCPUs (AMD EPYC)."]}